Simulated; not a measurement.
{"material": "P2₁3 RhSi(110) on Pnma MoO₃(100)", "family": "metals on semiconductors and insulators", "design": {"substrate": "MoO3", "film": "RhSi", "fit": 1}, "method": "One abrupt interface between two stoichiometric slabs in vacuum, at 0 K, with the film strained to the substrate. Indices are on the axes of each space group's standard setting. Each crystal was relaxed beforehand in r²SCAN+rVV10 in VASP. The learned potential PET-MAD ranked its faces and endings, and with D3 chose the arrangement, and but for magnetic metals and some other magnets set the film's thinning and inner displacements and each slab's far face, which DFT holds as they are. r²SCAN+rVV10 in our DFT code (PAW, 480 eV, dipole correction) relaxed up to 6 Å on each side of the interface, and the same atoms of each slab alone, for up to three pairs of endings. The values are those of the pair with the highest work of separation less the cost of its two cuts, which is the potential's less what the bare slabs gain in DFT. Band edges are those of the unstrained bulk crystals in HSE06, plus any spin–orbit shift from r²SCAN in VASP, lined up by the atoms' potentials in each slab's middle, and followed to the interface along any field there.", "check_against_measurements": {"summary": "The barriers were compared with published measurements on 249 pairs, whatever face was measured and with a pair's two barriers related by its measured gap, and were 0.45 eV off for electrons and 0.53 for holes (root mean square), with the largest misses on wide gaps. Their differences between two substrates under one metal beat predicting none, though for electrons only narrowly without the gaps of over 5 eV, but those between two metals on one substrate didn't: they were 0.44 eV off against 0.38, though 70% of those measured at 0.2 eV or more had the right sign. The works were compared with those of 62 pairs, mostly from liquid drops on ceramics or glass and then raised by 28% (the median by which the solid metals' calculated surface energies exceed their liquids' measured surface tensions), and were 0.76 J/m² too high on average, most of all on nitrides, SiC and diamond, and their differences were worse than predicting none (1.04 against 0.54 J/m²). The dipole is unchecked. Where two metals' barriers were calculated to differ by 0.65 eV or more, the measured difference was typically a third of that, so a ranking of metals is the calculation's, and may not hold in real contacts. The 25 electron barriers that were calculated at 0.6 eV or less, with 1.5 eV or more for holes, were 0.5 eV too low on average. About a fifth of the library was added after this comparison: most of its magnets, ordered alloys and semimetals, every crystal of over 24 atoms, and those with Pr, Nd or a noble gas. Eleven electron barriers with those metals, seven of them Cr's, were then 0.77 eV off, or 0.43 without Cr on BN, which was 2.2 eV too low. Three more were stopped unfinished.", "properties": {"electron barrier": {"bar": "missed, with an error in a change of substrate of 0.63 eV, against a bar of 0.40 and 1.31 for predicting no change", "least_change_taken_as_resolved": "0.65 eV"}, "hole barrier": {"bar": "missed, with an error in a change of substrate of 0.80 eV, against a bar of 0.40 and 1.71 for predicting no change", "least_change_taken_as_resolved": "0.8 eV"}}, "failed": {"a barrier's change between two metals on one substrate": "an error of 0.44 eV, against a bar of 0.40 and 0.38 for predicting no change", "work of separation": "an error in a change of 1.04 J/m², against a bar of 0.45 and 0.54 for predicting no change"}}, "known_limit": "Against measurements of liquid metals on crystals with a gap, this method's works of separation did worse than predicting no change. They are those of ideal, clean faces, and can be many times the measured ones, above all on diamond, SiC and nitrides.", "warnings": ["Nothing tests how far the two crystals would react in time, or whether this interface could be grown. Other faces, endings or oxygen contents can give very different values."], "caution": "Some of these results are doubtful; see the notes after them.", "substrate": {"formula": "MoO3", "space_group": "Pnma", "lattice_lengths_A": [13.616, 3.687, 3.901], "face": "(100)", "cells_in_the_ending": 1, "outer_planes_before_relaxing": "O, MoO at 1.8 Å, O at 2.2 Å", "on_the_relaxed_bare_face": "each element's outermost atom lies at a depth of 0.0 Å for O and 1.7 Å for Mo", "hse06_gap_eV": 3.2, "r2scan_rvv10_gap_without_spin_orbit_coupling_eV": 2.25, "spin_orbit_coupling_included": true, "bare_ionisation_energy_eV": 9.54, "bare_electron_affinity_eV": 6.33}, "film": {"formula": "RhSi", "space_group": "P2_13", "lattice_lengths_A": [4.678, 4.678, 4.678], "face": "(110)", "cells_in_the_ending": 1, "outer_planes_before_relaxing": "Si, RhSi at 0.6 Å, Rh at 1.2 Å, Rh at 1.6 Å", "on_the_relaxed_bare_face": "each element's outermost atom lies at a depth of 0.0 Å for Si and 0.6 Å for Rh", "note": "The lattice lengths are the unstrained crystal's, and the bare levels the strained film's.", "bare_work_function_eV": 5.04}, "fit": "3 cells of RhSi(110) on 6 of MoO₃(100), with [1-11] along [001], in 86.3 Å² and 240 atoms; the film is strained by −3.5% and −3.7% in the plane and +3.7% along its normal", "values": {"electron_barrier_eV": 0.17, "hole_barrier_eV": 3.03, "work_of_separation_J_per_m2": 1.18, "shortest_distance_across_A": 1.59, "interface_dipole_eV": -1.46}, "standard_errors": {"electron_barrier_eV": 0.2, "hole_barrier_eV": 0.2, "interface_dipole_eV": 0.2}, "definitions": {"electron_barrier_eV": "The substrate's conduction edge less the Fermi level.", "hole_barrier_eV": "The Fermi level less the substrate's valence edge.", "work_of_separation_J_per_m2": "The energy to part the interface into two relaxed slabs, with the film still strained.", "shortest_distance_across_A": "The shortest distance between an atom of the substrate and one of the film.", "interface_dipole_eV": "How far joining raises the film's levels against the substrate's, from where a common vacuum level puts them.", "standard_errors": "Rough allowances for tied endings, a field in a slab, charge in r²SCAN's bands or a semimetal's gap on the k-mesh. They aren't statistical, and leave out the method's own error."}, "search": ["the learned potential PET-MAD, with D3's dispersion, relaxed 32 placings, and has a work of separation of 1.42 J/m² for this one", "MoO₃ ends, before relaxing and in one cell of its face, in O, MoO at 1.8 Å, O at 2.2 Å", "RhSi ends, before relaxing and in one cell of its face, in Si, RhSi at 0.6 Å, Rh at 1.2 Å, Rh at 1.6 Å", "RhSi is chiral, and the search may have laid it in either hand"], "other_endings": [], "bonding": "shortest distance across 1.59 Å (Si–O, the film's atom first); contacts within 1.17 times their covalent radii and 0.7 Å of both atoms' shortest: Si–O 5.8 per nm² at 1.59–1.65 Å, Rh–O 2.3 per nm² at 2.12–2.31 Å", "structure": {"cell_A": [[0.0, 7.803, 0.0], [-11.061, 0.0, 0.0], [0.0, 0.0, 48.0]], "symbols": "O Mo O O O O Mo O O Mo O O O O Mo O O Mo O O O O Mo O O Mo O O O O Mo O O Mo O O O O Mo O O Mo O O O O Mo O O Mo O O O O Mo O O Mo O O O O Mo O O Mo O O O O Mo O O Mo O O O O Mo O O Mo O O O O Mo O O Mo O O O O Mo O O Mo O O O O Mo O O Mo O O O O Mo O O Mo O O O O Mo O O Mo O O O O Mo O O Mo O O O O Mo O O Mo O O O O Mo O Si Rh Si Rh Rh Rh Si Si Si Rh Si Rh Rh Rh Si Si Si Rh Si Rh Rh Rh Si Si Si Rh Si Rh Rh Rh Si Si Si Rh Si Rh Rh Rh Si Si Si Rh Si Rh Rh Rh Si Si Si Rh Si Rh Rh Rh Si Si Si Rh Si Rh Rh Rh Si Si Si Rh Si Rh Rh Rh Si Si Si Rh Si Rh Rh Rh Si Si Si Rh Si Rh Rh Rh Si Si Si Rh Si Rh Rh Rh Si Si", "substrate_atoms": 144, "positions_from_the_learned_potential_A": [[-6.45, 0.11, 6.88], [-6.45, 0.28, 8.54], [-6.46, 2.02, 8.75], [-4.61, 7.79, 9.08], [-6.46, 3.9, 10.91], [-4.61, 1.88, 11.21], [-4.61, 3.61, 11.44], [-4.61, 3.77, 13.11], [-6.45, 1.82, 13.7], [-6.45, 1.65, 15.37], [-6.45, 3.82, 15.59], [-4.61, 1.95, 15.9], [-6.45, 1.95, 17.72], [-4.61, 0.08, 18.03], [-4.61, 2.25, 18.25], [-4.61, 2.08, 19.91], [-6.45, 0.13, 20.51], [-6.47, 0.28, 22.15], [-6.47, 2.04, 22.42], [-4.65, 0.06, 22.83], [-6.42, 4.0, 24.54], [-4.66, 1.96, 24.99], [-4.61, 3.71, 24.98], [-4.77, 4.11, 26.77], [-6.45, 4.01, 6.88], [-6.45, 4.18, 8.54], [-6.46, 5.92, 8.75], [-4.61, 3.89, 9.08], [-6.46, 0.0, 10.91], [-4.61, 5.78, 11.21], [-4.61, 7.51, 11.44], [-4.61, 7.67, 13.11], [-6.45, 5.72, 13.7], [-6.45, 5.55, 15.37], [-6.45, 7.72, 15.59], [-4.61, 5.85, 15.9], [-6.45, 5.85, 17.72], [-4.61, 3.98, 18.03], [-4.61, 6.15, 18.25], [-4.61, 5.99, 19.91], [-6.45, 4.04, 20.51], [-6.45, 4.18, 22.17], [-6.45, 5.94, 22.41], [-4.6, 3.92, 22.79], [-6.48, 7.71, 24.93], [-4.55, 5.88, 24.84], [-4.6, 7.59, 24.9], [-4.28, 0.02, 26.75], [-2.77, 0.11, 6.88], [-2.77, 0.28, 8.54], [-2.77, 2.02, 8.75], [-0.93, 7.79, 9.08], [-2.77, 3.9, 10.91], [-0.93, 1.88, 11.21], [-0.92, 3.61, 11.44], [-0.92, 3.77, 13.11], [-2.77, 1.82, 13.7], [-2.77, 1.65, 15.37], [-2.77, 3.82, 15.59], [-0.92, 1.95, 15.9], [-2.77, 1.95, 17.72], [-0.92, 0.08, 18.03], [-0.92, 2.25, 18.25], [-0.92, 2.08, 19.91], [-2.77, 0.13, 20.51], [-2.75, 0.3, 22.16], [-2.78, 2.06, 22.4], [-0.91, 0.08, 22.69], [-2.81, 3.96, 24.64], [-0.97, 1.98, 25.17], [-0.89, 3.7, 24.97], [-0.87, 4.33, 26.75], [-2.77, 4.01, 6.88], [-2.77, 4.18, 8.54], [-2.77, 5.92, 8.75], [-0.93, 3.89, 9.08], [-2.77, 0.0, 10.91], [-0.93, 5.78, 11.21], [-0.92, 7.51, 11.44], [-0.92, 7.67, 13.11], [-2.77, 5.72, 13.7], [-2.77, 5.55, 15.37], [-2.77, 7.72, 15.59], [-0.92, 5.85, 15.9], [-2.77, 5.85, 17.72], [-0.92, 3.98, 18.03], [-0.92, 6.15, 18.25], [-0.92, 5.99, 19.91], [-2.77, 4.04, 20.51], [-2.76, 4.18, 22.16], [-2.75, 5.93, 22.4], [-0.89, 3.86, 22.85], [-2.71, 0.1, 24.47], [-0.89, 5.8, 24.61], [-0.93, 7.51, 24.97], [-1.03, 7.42, 26.69], [-10.14, 0.11, 6.88], [-10.14, 0.28, 8.54], [-10.14, 2.02, 8.75], [-8.3, 7.79, 9.08], [-10.14, 3.9, 10.91], [-8.3, 1.88, 11.21], [-8.3, 3.61, 11.44], [-8.3, 3.77, 13.11], [-10.14, 1.82, 13.7], [-10.14, 1.65, 15.37], [-10.14, 3.82, 15.59], [-8.3, 1.95, 15.9], [-10.14, 1.95, 17.72], [-8.3, 0.08, 18.03], [-8.3, 2.25, 18.25], [-8.3, 2.08, 19.91], [-10.14, 0.13, 20.51], [-10.13, 0.28, 22.17], [-10.09, 2.04, 22.41], [-8.27, 7.78, 22.83], [-10.08, 3.81, 24.9], [-8.22, 1.8, 24.91], [-8.25, 3.53, 24.96], [-8.03, 3.48, 26.97], [-10.14, 4.01, 6.88], [-10.14, 4.18, 8.54], [-10.14, 5.92, 8.75], [-8.3, 3.89, 9.08], [-10.14, 0.0, 10.91], [-8.3, 5.78, 11.21], [-8.3, 7.51, 11.44], [-8.3, 7.67, 13.11], [-10.14, 5.72, 13.7], [-10.14, 5.55, 15.37], [-10.14, 7.72, 15.59], [-8.3, 5.85, 15.9], [-10.14, 5.85, 17.72], [-8.3, 3.98, 18.03], [-8.3, 6.15, 18.25], [-8.3, 5.99, 19.91], [-10.14, 4.04, 20.51], [-10.13, 4.17, 22.15], [-10.13, 5.92, 22.41], [-8.31, 3.89, 22.86], [-10.18, 0.08, 24.52], [-8.33, 5.7, 24.96], [-8.33, 7.44, 24.99], [-8.66, 7.52, 26.81], [-10.25, 2.62, 41.12], [-5.07, 6.03, 40.57], [-7.28, 5.2, 40.59], [-9.38, 6.06, 39.88], [-8.53, 3.43, 39.65], [-7.03, 7.08, 38.82], [-10.72, 4.3, 39.05], [-5.56, 5.24, 38.28], [-8.35, 5.21, 37.87], [-6.88, 3.42, 37.22], [-9.14, 2.62, 37.23], [-0.26, 3.43, 36.52], [-6.73, 6.0, 36.16], [-8.93, 4.43, 35.52], [-8.92, 6.86, 35.49], [-7.44, 2.63, 34.9], [-10.21, 2.62, 34.45], [-5.03, 6.03, 33.82], [-7.32, 5.21, 33.85], [-9.45, 6.03, 33.17], [-8.56, 3.41, 32.83], [-7.08, 7.05, 32.09], [-10.75, 4.25, 32.12], [-5.58, 5.23, 31.44], [-8.36, 5.26, 30.98], [-6.96, 3.42, 30.47], [-9.17, 2.58, 30.32], [-0.22, 3.38, 29.82], [-6.67, 5.91, 29.35], [-9.03, 4.68, 28.72], [-8.77, 7.01, 28.38], [-7.35, 2.67, 28.23], [-2.88, 5.22, 41.12], [-8.76, 0.83, 40.57], [-10.97, 7.8, 40.59], [-2.0, 0.86, 39.88], [-1.16, 6.03, 39.65], [-10.71, 1.88, 38.82], [-3.35, 6.9, 39.05], [-9.24, 0.04, 38.28], [-0.98, 0.01, 37.87], [-10.57, 6.02, 37.22], [-1.77, 5.22, 37.23], [-3.95, 6.03, 36.52], [-10.41, 0.8, 36.16], [-1.55, 7.03, 35.52], [-1.55, 1.66, 35.49], [-0.06, 5.23, 34.9], [-2.83, 5.22, 34.45], [-8.72, 0.83, 33.82], [-11.01, 0.01, 33.85], [-2.1, 0.83, 33.17], [-1.18, 6.01, 32.83], [-10.75, 1.83, 32.15], [-3.39, 6.84, 32.12], [-9.25, 0.02, 31.46], [-0.97, 7.79, 31.04], [-10.62, 5.98, 30.5], [-1.81, 5.19, 30.31], [-3.94, 5.96, 29.72], [-10.36, 0.72, 29.47], [-1.53, 7.02, 28.68], [-1.48, 1.62, 28.89], [-0.23, 4.97, 28.12], [-6.56, 0.01, 41.12], [-1.39, 3.43, 40.57], [-3.6, 2.6, 40.59], [-5.69, 3.46, 39.88], [-4.84, 0.83, 39.65], [-3.34, 4.48, 38.82], [-7.04, 1.7, 39.05], [-1.87, 2.64, 38.28], [-4.66, 2.61, 37.87], [-3.2, 0.82, 37.22], [-5.45, 0.02, 37.23], [-7.63, 0.82, 36.52], [-3.04, 3.4, 36.16], [-5.24, 1.83, 35.52], [-5.23, 4.26, 35.49], [-3.75, 0.03, 34.9], [-6.52, 0.02, 34.45], [-1.35, 3.43, 33.82], [-3.63, 2.61, 33.85], [-5.78, 3.43, 33.16], [-4.88, 0.81, 32.81], [-3.39, 4.45, 32.13], [-7.08, 1.66, 32.09], [-1.88, 2.63, 31.51], [-4.67, 2.61, 31.06], [-3.2, 0.75, 30.5], [-5.52, 7.74, 30.3], [-7.61, 0.82, 29.68], [-2.99, 3.31, 29.48], [-5.22, 1.9, 28.86], [-5.03, 4.3, 28.42], [-3.77, 7.74, 28.27]], "relaxed_positions_A": [[-6.45, 0.11, 6.88], [-6.45, 0.28, 8.54], [-6.46, 2.02, 8.75], [-4.61, 7.79, 9.08], [-6.46, 3.9, 10.91], [-4.61, 1.88, 11.21], [-4.61, 3.61, 11.44], [-4.61, 3.77, 13.11], [-6.45, 1.82, 13.7], [-6.45, 1.65, 15.37], [-6.45, 3.82, 15.59], [-4.61, 1.95, 15.9], [-6.45, 1.95, 17.72], [-4.61, 0.08, 18.03], [-4.61, 2.25, 18.25], [-4.61, 2.08, 19.91], [-6.45, 0.13, 20.51], [-6.47, 0.19, 22.16], [-6.48, 2.02, 22.42], [-4.65, 0.08, 22.87], [-6.44, 4.05, 24.63], [-4.66, 1.98, 24.96], [-4.61, 3.72, 24.97], [-4.8, 4.05, 26.81], [-6.45, 4.01, 6.88], [-6.45, 4.18, 8.54], [-6.46, 5.92, 8.75], [-4.61, 3.89, 9.08], [-6.46, 0.0, 10.91], [-4.61, 5.78, 11.21], [-4.61, 7.51, 11.44], [-4.61, 7.67, 13.11], [-6.45, 5.72, 13.7], [-6.45, 5.55, 15.37], [-6.45, 7.72, 15.59], [-4.61, 5.85, 15.9], [-6.45, 5.85, 17.72], [-4.61, 3.98, 18.03], [-4.61, 6.15, 18.25], [-4.61, 5.99, 19.91], [-6.45, 4.04, 20.51], [-6.45, 4.1, 22.18], [-6.47, 5.93, 22.41], [-4.61, 3.98, 22.86], [-6.5, 7.77, 24.97], [-4.58, 5.92, 24.94], [-4.62, 7.63, 24.9], [-4.28, 0.18, 26.8], [-2.77, 0.11, 6.88], [-2.77, 0.28, 8.54], [-2.77, 2.02, 8.75], [-0.93, 7.79, 9.08], [-2.77, 3.9, 10.91], [-0.93, 1.88, 11.21], [-0.92, 3.61, 11.44], [-0.92, 3.77, 13.11], [-2.77, 1.82, 13.7], [-2.77, 1.65, 15.37], [-2.77, 3.82, 15.59], [-0.92, 1.95, 15.9], [-2.77, 1.95, 17.72], [-0.92, 0.08, 18.03], [-0.92, 2.25, 18.25], [-0.92, 2.08, 19.91], [-2.77, 0.13, 20.51], [-2.76, 0.22, 22.17], [-2.8, 2.07, 22.39], [-0.91, 0.14, 22.69], [-2.81, 4.0, 24.81], [-0.95, 2.02, 25.2], [-0.88, 3.72, 24.97], [-0.89, 4.43, 26.78], [-2.77, 4.01, 6.88], [-2.77, 4.18, 8.54], [-2.77, 5.92, 8.75], [-0.93, 3.89, 9.08], [-2.77, 0.0, 10.91], [-0.93, 5.78, 11.21], [-0.92, 7.51, 11.44], [-0.92, 7.67, 13.11], [-2.77, 5.72, 13.7], [-2.77, 5.55, 15.37], [-2.77, 7.72, 15.59], [-0.92, 5.85, 15.9], [-2.77, 5.85, 17.72], [-0.92, 3.98, 18.03], [-0.92, 6.15, 18.25], [-0.92, 5.99, 19.91], [-2.77, 4.04, 20.51], [-2.76, 4.09, 22.17], [-2.75, 5.92, 22.4], [-0.89, 3.89, 22.87], [-2.7, 0.13, 24.48], [-0.9, 5.84, 24.58], [-0.93, 7.53, 24.97], [-1.0, 7.42, 26.68], [-10.14, 0.11, 6.88], [-10.14, 0.28, 8.54], [-10.14, 2.02, 8.75], [-8.3, 7.79, 9.08], [-10.14, 3.9, 10.91], [-8.3, 1.88, 11.21], [-8.3, 3.61, 11.44], [-8.3, 3.77, 13.11], [-10.14, 1.82, 13.7], [-10.14, 1.65, 15.37], [-10.14, 3.82, 15.59], [-8.3, 1.95, 15.9], [-10.14, 1.95, 17.72], [-8.3, 0.08, 18.03], [-8.3, 2.25, 18.25], [-8.3, 2.08, 19.91], [-10.14, 0.13, 20.51], [-10.14, 0.25, 22.17], [-10.07, 2.06, 22.4], [-8.28, 7.81, 22.88], [-10.08, 3.88, 24.93], [-8.25, 1.84, 24.92], [-8.26, 3.56, 24.95], [-8.03, 3.41, 27.0], [-10.14, 4.01, 6.88], [-10.14, 4.18, 8.54], [-10.14, 5.92, 8.75], [-8.3, 3.89, 9.08], [-10.14, 0.0, 10.91], [-8.3, 5.78, 11.21], [-8.3, 7.51, 11.44], [-8.3, 7.67, 13.11], [-10.14, 5.72, 13.7], [-10.14, 5.55, 15.37], [-10.14, 7.72, 15.59], [-8.3, 5.85, 15.9], [-10.14, 5.85, 17.72], [-8.3, 3.98, 18.03], [-8.3, 6.15, 18.25], [-8.3, 5.99, 19.91], [-10.14, 4.04, 20.51], [-10.13, 4.11, 22.17], [-10.12, 5.9, 22.41], [-8.31, 3.93, 22.9], [-10.2, 0.11, 24.5], [-8.32, 5.74, 25.0], [-8.34, 7.47, 24.97], [-8.75, 7.6, 26.81], [-10.19, 2.62, 41.16], [-5.01, 6.03, 40.61], [-7.22, 5.2, 40.62], [-9.31, 6.06, 39.92], [-8.47, 3.43, 39.69], [-6.96, 7.09, 38.86], [-10.66, 4.3, 39.09], [-5.49, 5.24, 38.32], [-8.29, 5.21, 37.91], [-6.82, 3.42, 37.26], [-9.08, 2.62, 37.27], [-0.19, 3.43, 36.56], [-6.66, 6.01, 36.2], [-8.86, 4.43, 35.56], [-8.86, 6.86, 35.53], [-7.37, 2.63, 34.93], [-10.14, 2.62, 34.48], [-4.97, 6.03, 33.86], [-7.25, 5.21, 33.88], [-9.39, 6.03, 33.21], [-8.48, 3.41, 32.8], [-7.02, 7.05, 32.11], [-10.67, 4.25, 32.13], [-5.54, 5.22, 31.47], [-8.31, 5.24, 30.98], [-6.89, 3.39, 30.4], [-9.11, 2.57, 30.37], [-0.15, 3.38, 29.82], [-6.61, 5.9, 29.38], [-8.95, 4.68, 28.69], [-8.8, 7.03, 28.35], [-7.33, 2.54, 28.19], [-2.81, 5.22, 41.16], [-8.69, 0.83, 40.61], [-10.91, 7.8, 40.62], [-1.94, 0.86, 39.92], [-1.09, 6.03, 39.69], [-10.65, 1.88, 38.86], [-3.29, 6.91, 39.09], [-9.18, 0.04, 38.32], [-0.91, 0.01, 37.91], [-10.51, 6.02, 37.26], [-1.7, 5.22, 37.27], [-3.88, 6.03, 36.56], [-10.35, 0.8, 36.2], [-1.49, 7.03, 35.56], [-1.48, 1.66, 35.53], [0.0, 5.23, 34.93], [-2.77, 5.23, 34.48], [-8.66, 0.83, 33.86], [-10.94, 0.01, 33.88], [-2.04, 0.82, 33.19], [-1.11, 6.01, 32.8], [-10.69, 1.83, 32.18], [-3.32, 6.84, 32.15], [-9.21, 0.01, 31.5], [-0.93, 7.78, 31.04], [-10.54, 5.96, 30.45], [-1.75, 5.19, 30.37], [-3.88, 5.92, 29.72], [-10.33, 0.72, 29.52], [-1.48, 7.02, 28.71], [-1.41, 1.64, 28.86], [-0.15, 4.98, 28.11], [-6.5, 0.02, 41.16], [-1.32, 3.43, 40.61], [-3.53, 2.6, 40.62], [-5.63, 3.46, 39.92], [-4.78, 0.83, 39.69], [-3.27, 4.48, 38.86], [-6.97, 1.7, 39.09], [-1.8, 2.64, 38.32], [-4.6, 2.61, 37.91], [-3.13, 0.82, 37.26], [-5.39, 0.02, 37.27], [-7.57, 0.83, 36.56], [-2.97, 3.4, 36.2], [-5.18, 1.83, 35.56], [-5.17, 4.26, 35.53], [-3.69, 0.03, 34.93], [-6.45, 0.02, 34.48], [-1.28, 3.43, 33.86], [-3.57, 2.61, 33.88], [-5.73, 3.43, 33.17], [-4.81, 0.81, 32.8], [-3.34, 4.45, 32.16], [-7.01, 1.65, 32.1], [-1.82, 2.63, 31.54], [-4.62, 2.6, 31.05], [-3.17, 0.73, 30.44], [-5.47, 7.75, 30.32], [-7.57, 0.78, 29.68], [-2.93, 3.29, 29.51], [-5.17, 1.89, 28.81], [-5.02, 4.32, 28.42], [-3.71, 7.63, 28.25]], "largest_force_eV_per_A": 0.077}, "notes_on_the_results": {"warnings": ["The Fermi level has reached r²SCAN's own conduction band, whose carriers hold it back, so the barriers are less sure. The edges are read just behind the relaxed atoms."]}, "run_times": ["structure search with the learned potential PET-MAD and D3 (240 atoms): 867 s on 16 vCPUs (AMD EPYC).", "r²SCAN+rVV10 potentials and edges of a bulk crystal in our DFT code (16 atoms): 6 s on 16 vCPUs (AMD EPYC).", "HSE06 band edges of a bulk crystal in our DFT code (16 atoms): 13 s on 16 vCPUs (Intel Xeon).", "r²SCAN+rVV10 relaxation of a slab in our DFT code, 3 runs (96 to 240 atoms): 98 to 2,875 s each on 16 vCPUs (AMD EPYC, Intel Xeon).", "r²SCAN+rVV10 single point of a slab in our DFT code (240 atoms): 322 s on 60 vCPUs (Intel Xeon).", "r²SCAN+rVV10 single point of a slab in our DFT code, 2 runs (96 to 144 atoms): 80 to 258 s each on 16 vCPUs (Intel Xeon)."]}